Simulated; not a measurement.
{"material": "amorphous Si₇₂La₂₃Al₅ oxynitride with 31% N", "family": "silicate, aluminate and oxynitride glasses", "design": {"Al": 5, "Mg": 0, "Sr": 0, "La": 23, "Y": 0, "Sc": 0, "Ta": 0, "Ti": 0, "nitrogen": 31}, "nominal_atomic_percent": {"Si": 27.58, "La": 8.81, "Al": 1.92, "O": 42.57, "N": 19.12}, "method": "One small cell of this glass, which a learned potential quenched from the melt. r²SCAN in the DFT code relaxed the atoms without spin, in a cell whose volume the potential had set, and HSE06 was run on the result. A gap lies between a cell's highest filled and lowest empty levels at Γ, so tail and defect states count. The formation energy is from the elements' crystals and O₂ and N₂ molecules, with no correction. The quench is many orders of magnitude faster than any real melt's, and the glass has no hydrogen or pores, so a deposited film may be denser or lighter. This composition may crystallise, unmix or lose nitrogen when it is really melted.", "check_against_measurements": "None of these values has been checked against measurements.", "atoms_in_the_cell": {"Al": 2, "La": 7, "N": 15, "O": 33, "Si": 21}, "shows_crystalline_order": false, "formation_energy_ev_per_atom": -2.488, "r2scan_gap_ev": 3.2, "hse06_gap_ev": 4.531, "relaxation": {"converged": true, "steps": 13, "energy_change_ev": -0.206, "largest_force_left_ev_per_angstrom": 0.025}, "structure_from_the_learned_potential": {"cubic_cell_side_angstrom": 10.17, "positions_angstrom": {"Al": [[1.508, 3.878, 3.7], [6.51, 8.517, 1.229]], "La": [[2.409, 9.028, 6.355], [8.943, 0.376, 8.793], [2.49, 9.999, 2.215], [8.845, 6.531, 6.067], [3.912, 6.238, 0.867], [3.109, 2.812, 6.394], [6.758, 3.499, 4.822]], "N": [[5.719, 2.882, 7.351], [7.195, 0.314, 7.161], [5.61, 5.796, 7.434], [2.02, 6.726, 9.297], [10.104, 1.967, 7.401], [2.307, 2.531, 8.7], [5.752, 7.802, 9.829], [5.152, 0.569, 8.984], [9.799, 3.139, 9.945], [4.337, 9.53, 3.861], [3.186, 9.032, 10.132], [4.175, 7.026, 4.95], [4.513, 0.885, 6.129], [7.244, 1.977, 0.136], [4.24, 2.121, 0.937]], "O": [[0.736, 8.614, 0.828], [2.945, 7.456, 2.486], [9.882, 9.425, 3.02], [5.895, 7.617, 2.646], [4.664, 4.395, 5.359], [9.606, 6.716, 2.146], [8.111, 4.483, 1.344], [7.225, 4.424, 9.127], [7.585, 7.595, 7.663], [0.201, 4.09, 2.425], [0.695, 6.927, 6.915], [9.264, 1.574, 4.706], [5.784, 10.099, 1.267], [8.641, 3.832, 6.035], [1.576, 7.892, 4.63], [8.311, 5.245, 3.876], [8.252, 8.696, 1.034], [4.452, 4.21, 9.38], [4.737, 8.371, 7.707], [6.759, 0.605, 4.578], [2.943, 5.52, 6.927], [2.775, 2.759, 3.288], [2.145, 5.41, 3.948], [6.562, 8.312, 5.169], [0.966, 1.581, 1.605], [0.949, 9.26, 8.46], [4.691, 4.463, 2.289], [5.138, 2.073, 3.558], [0.948, 3.33, 5.242], [8.956, 9.273, 5.432], [0.736, 4.588, 7.938], [2.178, 3.856, 0.76], [1.302, 0.29, 4.893]], "Si": [[5.704, 1.16, 7.43], [0.722, 3.061, 1.104], [1.705, 8.369, 9.613], [3.313, 3.059, 9.932], [4.387, 5.784, 6.148], [8.035, 3.452, 0.039], [5.268, 8.119, 4.087], [5.803, 4.238, 8.314], [9.764, 2.656, 5.903], [5.716, 1.256, 0.323], [0.665, 3.042, 8.5], [9.025, 5.208, 2.448], [1.611, 5.975, 7.858], [5.087, 0.681, 4.527], [2.651, 6.909, 3.986], [9.942, 0.071, 4.471], [4.623, 9.112, 9.264], [7.349, 9.7, 5.692], [9.614, 8.329, 1.8], [6.06, 7.35, 8.155], [4.198, 2.958, 2.484]]}}, "structure_relaxed_by_dft": {"cubic_cell_side_angstrom": 10.17, "positions_angstrom": {"Al": [[1.458, 3.933, 3.712], [6.527, 8.542, 1.26]], "La": [[2.509, 9.041, 6.296], [8.949, 0.283, 8.765], [2.56, 9.957, 2.164], [8.91, 6.235, 6.289], [3.99, 6.204, 0.805], [3.1, 2.817, 6.347], [6.733, 3.447, 4.689]], "N": [[5.695, 2.87, 7.361], [7.178, 0.313, 7.151], [5.591, 5.787, 7.459], [2.044, 6.709, 9.245], [10.088, 1.991, 7.398], [2.293, 2.633, 8.673], [5.765, 7.824, 9.847], [5.171, 0.555, 9.001], [9.8, 3.187, 9.943], [4.325, 9.491, 3.89], [3.168, 9.029, 10.097], [4.184, 6.997, 4.957], [4.498, 0.858, 6.146], [7.204, 2.029, 0.176], [4.186, 2.096, 0.944]], "O": [[0.758, 8.57, 0.859], [3.048, 7.383, 2.44], [9.894, 9.463, 3.028], [5.952, 7.624, 2.677], [4.687, 4.38, 5.335], [9.569, 6.752, 2.202], [8.085, 4.534, 1.347], [7.255, 4.449, 9.1], [7.618, 7.538, 7.727], [0.203, 4.11, 2.388], [0.792, 6.934, 6.802], [9.224, 1.599, 4.678], [5.768, 10.115, 1.311], [8.529, 3.768, 6.078], [1.689, 8.04, 4.491], [8.351, 5.192, 3.905], [8.272, 8.741, 1.042], [4.496, 4.181, 9.426], [4.773, 8.368, 7.707], [6.734, 0.611, 4.567], [2.956, 5.436, 6.924], [2.731, 2.825, 3.312], [2.052, 5.475, 3.999], [6.552, 8.322, 5.197], [1.019, 1.6, 1.554], [0.874, 9.207, 8.48], [4.749, 4.419, 2.33], [5.038, 2.022, 3.562], [0.851, 3.394, 5.239], [8.952, 9.32, 5.434], [0.625, 4.648, 7.87], [2.212, 3.905, 0.767], [1.278, 0.364, 4.965]], "Si": [[5.691, 1.16, 7.44], [0.756, 3.082, 1.08], [1.686, 8.335, 9.601], [3.308, 3.074, 9.936], [4.398, 5.749, 6.15], [8.028, 3.476, 0.049], [5.287, 8.099, 4.108], [5.813, 4.221, 8.318], [9.711, 2.649, 5.899], [5.696, 1.262, 0.348], [0.633, 3.086, 8.48], [9.024, 5.234, 2.459], [1.627, 5.971, 7.811], [5.066, 0.65, 4.543], [2.687, 6.923, 3.948], [9.942, 0.095, 4.485], [4.627, 9.102, 9.261], [7.353, 9.706, 5.681], [9.625, 8.354, 1.82], [6.078, 7.339, 8.176], [4.144, 2.956, 2.49]]}}, "run_times": ["a learned potential's quench at 7 K/ps in LAMMPS, 4 melts to a run, 4 runs (402 atoms): 4,635 to 4,738 s each on 4 vCPUs (AMD EPYC).", "a learned potential's quench of 6 small cells in LAMMPS (78 atoms): 272 s on 4 vCPUs (AMD EPYC).", "r²SCAN relaxation, 6 runs (78 to 81 atoms): 37 to 182 s each on 16 vCPUs (AMD EPYC, Intel Xeon).", "r²SCAN single point, 6 runs (78 to 81 atoms): 7 to 21 s each on 16 vCPUs (AMD EPYC, Intel Xeon).", "HSE06 single point, 6 runs (78 to 81 atoms): 13 to 23 s each on 16 vCPUs (AMD EPYC, Intel Xeon)."]}